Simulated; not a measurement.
{"formula": "Au2B2SeS3", "space_group": "C2", "property": "surface energy and band edges", "of": {"face": "(1 0 1)", "terminations": ["S, with B2SeS at 0.17 Å beneath it as cut", "Au, with Au at 1.22 Å beneath it as cut"]}, "method": {"name": "r²SCAN on a slab", "program": "dft"}, "notes": ["The cut breaks 6.5 Au–S (2.42 to 2.81 Å), 2.6 B–S (1.95 Å), 2.6 B–Se (2.12 Å) and 1.3 Au–Se (2.59 Å) bonds per nm², besides 1.3 Au–Au (2.96 Å) contacts, for the two new faces together.", "The slab's two sides differ, so its energy and stress are their means, and any pair of numbers is in the order of the terminations.", "The slab is bare and stoichiometric. A learned potential (PET-OMat) chose its cut.", "The values leave out spin–orbit coupling.", "The remaining notes are on the crystal's structure and ground state.", "The gap in r²SCAN is typically 20 to 30% too narrow, by our tests.", "With spin–orbit coupling a gap in r²SCAN is usually too narrow, so it needn't be nearer the real one than the gap without."], "caution": "Some of these results are doubtful; see the notes after them.", "values": {"mean_surface_energy_J_per_m2": null, "ionisation_energy_eV": null, "electron_affinity_eV": null}, "structure": {"cell": {"a": 10.581, "b": 5.369, "c": 5.576, "beta": 122.32}, "sites": [["Au", "4c", 0.1214, 0, 0.8038], ["B", "4c", 0.1324, 0.5211, 0.3888], ["Se", "2a", 0, 0.7155, 0], ["S", "2b", 0, 0.3689, 0.5], ["S", "4c", 0.2295, 0.2528, 0.3184]], "relaxed_in": "r²SCAN", "starting_structure": "a guess, made by putting other elements into a known structure and scaling its cell", "slab": {"atoms": 72, "thickness_A": 15.6, "surface_cell": {"a": 5.37, "b": 14.36, "gamma": 90.0}}}, "ground_state": {"method": "r²SCAN", "program": "dft", "energy_above_hull_meV_per_atom": 252, "magnetic_order": "none"}, "notes_on_the_results": {"notes": ["As cut, the slab has an electric field inside, from a polar cut or from charge that passes between its sides, and it wasn't relaxed. Another termination of this face needn't have one. Such a field tilts a slab's levels, and makes its energy depend on its thickness. So its figures are unreliable, and none is given as a value.", "The remaining notes are on the crystal's structure and ground state.", "The crystal's relaxation moved far from the starting structure.", "Started from a learned potential's guess instead, DFT relaxes the crystal into another form, with space group C2 and 16.65 Å³ per atom, which is 5 meV per atom lower, and which the energy above the hull doesn't count."], "on_the_method": {"known_error": "None applies, since it gives no value."}}, "run_times": {"this_property": ["The learned potential PET-OMat, first guess at the structure, which DFT may not use (8 atoms): 13 s on 4 vCPUs (AMD EPYC).", "The learned potential PET-OMat, screening and relaxations of candidate slabs, 5 runs (at most 128 atoms): from 91 s (1 face) to 4.8 min (14 faces) on 16 vCPUs, summing to 14 min.", "r²SCAN single point, 18 runs: from 27 s (16 atoms, 156 k-points) to 7.6 min (96 atoms, 30 k-points, cell with vacuum) on 16 vCPUs (Intel Xeon), summing to 40 min.", "r²SCAN single point, 7 runs: from 17 s (8 atoms, 112 k-points) to 49 s (24 atoms, 16 k-points, cell with vacuum) on 4 vCPUs (Intel Xeon), summing to 3.4 min.", "r²SCAN relaxation in a fixed cell, 5 runs (cell with vacuum): from 19 s (24 atoms, 9 k-points, 7 steps) to 6.2 min (96 atoms, 10 k-points, 12 steps) on 16 vCPUs (Intel Xeon), summing to 11 min.", "r²SCAN single point with band energies, 2 runs (cell with vacuum): 2.9 min (80 atoms, 8 k-points, bands at 22 k-points) and 5.0 min (96 atoms, 12 k-points, bands at 13 k-points) on 16 vCPUs (Intel Xeon).", "r²SCAN single point with band energies, 2 runs (8 atoms, bands at 1 k-point): 11 s (75 k-points) and 13 s (60 k-points) on 4 vCPUs (Intel Xeon).", "HSE06 single point with band energies (8 atoms, 75 k-points, bands at 4 k-points): 21 s on 16 vCPUs (Intel Xeon).", "Together these used 20 vCPU-hours.", "These runs were for 7 cuts of its faces together."]}}